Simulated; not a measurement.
{"film": "amorphous In–Ga–Zn oxide (In:Ga:Zn = 1:3:6)", "defect": "one added O", "series": "Added O atoms in amorphous In–Ga–Zn oxide (In:Ga:Zn = 1:3:6), from site to site", "method": "Plane-wave PAW DFT in our DFT code, at the one k-point (¼, ¼, ¼) and at the film's own fixed lattice. r²SCAN found the structures, with the middle of a smooth cutoff at 330 eV in the searches and then at 540 eV. HSE06, DD-PBE0 and HISS are single points at those structures, at 510 eV. DD-PBE0 has 1/ε∞ = 0.288 of exact exchange, by the film's calculated ε∞, and HISS is a double range-separated hybrid. An even number of electrons was relaxed without spin, and then tested for a lower magnetic state in r²SCAN, but in the hybrids only at a peroxide's saddles with a narrow gap. \"HSE06, relaxed\" is no single point, but has each structure converged again in HSE06. At each charge DFT relaxed starting structures about the site. Where a first round of those gave a form of the wanted sort, with an even number of electrons, a learned potential proposed more. The lowest form of that sort was taken, which needn't be the lowest in the cell. Where hops were searched, it then settled, step by step, into any lower minimum that it reaches with its charge kept, either over less than 0.2 eV or, if that minimum is no hop away, by a way no higher than its lowest hop. The film wasn't annealed about it. At −2 the added O is an oxide ion like the rest, and is taken to be the one that is left over when all O are matched to the perfect film's sites by the least movement. At 0 two O are bonded, as a peroxide. The first starts lay within about 3.5 Å of the chosen O, and were followed wherever they relaxed to. The charge −1, which has one hole within 4.2 Å of the added O, was searched from their forms. A single hole counts as trapped if two atoms have at least 0.45 of its spin in r²SCAN, by Hirshfeld's moments. r²SCAN tends to spread a hole, and to distort the film too little about it. It may find none where a hybrid would, and the hybrids' single points may bind one too weakly. That, or a missed form, would make the correlation energy U too low. So a hole was also relaxed in HSE06 directly, with the metals pushed back from one O near the defect, and the spin set there. It began from r²SCAN's lowest minimum, or from the form with no hole, and r²SCAN's starts may include its result. In \"HSE06, relaxed\", levels and comparisons between sites take the lower of the two forms, unless that hole went over 4.2 Å away. Where it's over 0.1 eV the lower, those comparisons leave out the other methods' values that involve this charge, as a film's means always do. They leave out those values in every method where HSE06's hole didn't stay at the defect, and r²SCAN's lies over 0.2 eV above one that spread or went elsewhere. A hop moves the defect by over 1.5 Å, or changes which anions are bonded to each other. It keeps its charge all the way, and in r²SCAN has a barrier back of at least 0.15 eV. Ways on which the charge leaves for a band weren't aimed at, and don't count. An oxide ion often moves by pushing on the next, so any O within 3 Å of it may make that move. But where the spare's own place moves no more than 1.5 Å, it's called a rearrangement, and isn't ranked among the ion's hops. A peroxide's paths were searched without spin, so a lower one on which its two holes part would be missed. A hop's barrier is r²SCAN's highest saddle over the start, with no zero-point energy or correction for images. Where it has several, those within 0.1 eV of that one were tested too, and some lower ones, as where its prefactor is large. So was every saddle at which a peroxide's bond is over 1.6 Å long, or shared with a third O, as the hybrids raise those. Its rate adds the waiting time over any of them that lengthens the wait by a quarter or more in some method. An untested one may still be the slowest. A rate is along that one way, and counts no time in any minimum but the start. A hop's end may fall further. A single hop may be undone, so these aren't the activation energies of diffusion. Climbing-image nudged elastic bands (NEBs) ran towards the likeliest neighbouring minima. A saddle was sought at each hump, and any that converged was relaxed down both sides, until saddles, or NEBs with no hump, joined the two ends, or a few rounds had run. The lowest hops found are given, with each sort of end in turn. Rates are from harmonic transition-state theory with quantum modes and no thermal expansion, times Skodje and Truhlar's tunnelling factor for a parabolic barrier. A prefactor is one saddle's rate divided by exp(−barrier/kT), so it includes the zero-point energy, which the barrier leaves out. Every method's rate has r²SCAN's prefactor, in which any other mode within 15 cm⁻¹ of zero counts as 15. The modes are the whole cell's, at the lower cutoff. Structures and charges are r²SCAN's. A way that was still unjoined after a few rounds of NEBs was dropped, unless those put it under every joined hop, in which case more were run. In, Ga and Zn count as bonded to O, F or N within 2.65, 2.35 and 2.5 Å, and to Cl within 0.35 more. Two anions are bonded within 2.1 Å, or 2.3 with Cl. A metal's count of O leaves out an added O₂. Its bond to O is broken or made if it passes that length by 0.15 Å on both sides.", "film's_making": "The film is modelled by 8 cubic, periodic and stoichiometric cells of 154 atoms, with no surface and no hydrogen of their own. A learned potential cooled each from a melt, at 10 K/ps from 1,900 to 700 K, at no pressure. r²SCAN relaxed the cells to zero pressure, though a cube keeps a shear stress of about 1 GPa, and aged them: it put a vacancy (neutral, and +2) or a proton at each O, or a hydride beside each metal atom, relaxed, undid that and relaxed again, and kept any form that was over 0.04 eV lower with no O–O or metal–metal bond. A wider search can still find lower ones. A sputtered or ALD film isn't made so, and its structure may differ.", "known_errors": "At 14 sites of seven such defects in two compositions, r²SCAN's search was repeated with about twice the starts and paths. Two, of F and Cl in an O's place, found lower starts and hadn't ended. Of the others' 14 lowest barriers, eight stayed within 0.05 eV, and six fell, by 3 to 23%, so a lower hop is often missed. Converged again in cells four times as large, in r²SCAN at the lower cutoff, 13 barriers moved by 0.06 eV (root mean square; 4% of their mean), and one of them by about 20%. Another, which moves 26 atoms, didn't converge there. At the same structures, 94 r²SCAN barriers, none of them O₂'s, differed in VASP by 0.05 eV (root mean square; 4% of their mean), and the oxide ion's by 9%. Against the RPA at the same structures, 131 barriers of F, Cl, N₂ and the oxide ion differed by 8% in r²SCAN, 4% in HSE06, 5% in DD-PBE0 and 14% in HISS (root mean squares, over their mean of 1.3 eV). But 31 of a peroxide were on average 5% under the RPA's in r²SCAN, and 28% over it in HSE06, 33% in DD-PBE0 and 55% in HISS. These defects' prefactors weren't tested, and nor was the harmonic approximation.", "lab_check": "We know of no measured barrier or rate that is surely this defect's, so these values are unchecked.", "cell": {"atoms": "In7 Ga21 Zn42 O84", "side_Å": 12.59, "film's_density_g/cm³": 5.44}, "site": "cell 7, site 91, an O that was chosen at random, apart from its cell's others", "charges": [{"charge": "−2", "start": {"it_is": "an oxide ion", "its_anions": [{"atom": "O", "its_metals_(and_how_many_O_each_has)": "Ga at 1.84 Å (4 O), Zn at 1.89 Å (4 O), Zn at 2.08 Å (5 O)", "Bader_charge_e": -1.29}]}, "other_charges'_lowest_forms,_with_electrons_at_the_conduction_edge": {"0": {"away_Å": 2.5, "over_this_start,_with_that_move_but_no_barrier_eV": {"r²SCAN": 2.51, "HSE06": 2.87, "DD-PBE0": 3.76, "HISS": 3.63, "HSE06, relaxed": 2.89}}, "−1": {"away_Å": 0.0, "over_this_start,_with_that_move_but_no_barrier_eV": {"r²SCAN": 0.88, "HSE06": 1.36, "DD-PBE0": 1.84, "HISS": 1.83, "HSE06, relaxed": 1.36}}}, "search": "85 relaxations at neighbouring places, 60 NEBs and 61 saddles, some of which may be the same", "hops": [{"hop": "the spare oxide ion moves on", "the_spare's_place_moves,_whichever_O_takes_it,_by_Å": 2.03, "saddles_on_the_way": 2, "film's_change": {"furthest_move": "O by 2.03 Å", "move_over_0.5_Å": "6 O and 3 Zn", "bonds_broken": "1 Ga–O and 5 Zn–O", "bonds_made": "1 Ga–O and 2 Zn–O"}, "saddle": {"its_unstable_mode_moves_most": "O", "moving_O's_metals": "Zn at 1.83 Å (4 O), Zn at 1.93 Å (5 O), Zn at 2.40 Å (4 O)", "atoms_within_3.5_Å_of_the_moving_O_xyz": "O 0.00 0.00 0.00; Zn -0.45 -0.05 1.77; Zn 1.21 0.90 -1.21; Ga -2.16 -0.17 -0.94; Zn 1.84 -1.54 -0.08; O -1.59 -1.98 -0.64; O 1.38 -1.37 -1.90; O 0.76 2.80 -0.22; Zn -1.19 2.72 0.04; O -1.96 1.69 -1.50; O 0.27 0.95 -2.84; O -1.60 1.88 1.81; Zn -0.34 -2.29 -2.02; O -2.12 -0.66 2.52; O 0.87 -0.47 3.22; O 1.37 -2.83 1.23", "imaginary_wavenumber_cm⁻¹": 179}, "end": {"it_is": "an oxide ion", "its_anions": [{"atom": "O", "its_metals_(and_how_many_O_each_has)": "Zn at 1.83 Å (4 O), Zn at 1.94 Å (5 O), Zn at 1.97 Å (4 O)", "Bader_charge_e": -1.27}]}, "end_over_the_start_eV": {"r²SCAN": 0.07, "HSE06": 0.11, "DD-PBE0": 0.15, "HISS": 0.21, "HSE06, relaxed": 0.11}, "barrier_eV": {"r²SCAN": 0.97, "HSE06": 1.01, "DD-PBE0": 1.04, "HISS": 1.07, "HSE06, relaxed": 1.02}, "barrier's_range_across_methods": {"eV": 0.1, "percent_of_their_mean": 10}, "repeats": [{"method": "Exact exchange with RPA correlation in our DFT code, on r²SCAN's orbitals, with a screening cutoff of 200 eV and at the same k-point and structures. The program warns of so coarse a mesh, but in one InGaZnO₄ cell a 2×2×2 one moved a level and two barriers of vacancies or H by under 0.01 eV (about 1% of a barrier).", "barrier_eV": 1.1}], "zero-point_change_eV": -0.02, "rates": {"100 °C": {"prefactor_THz": 53.0, "log10_of_the_rate_per_second": {"r²SCAN": 0.7, "HSE06": 0.0, "DD-PBE0": -0.3, "HISS": -0.7, "HSE06, relaxed": 0.0}, "range_in_decades": 1.4}, "250 °C": {"prefactor_THz": 56.0, "log10_of_the_rate_per_second": {"r²SCAN": 4.4, "HSE06": 4.0, "DD-PBE0": 3.7, "HISS": 3.5, "HSE06, relaxed": 4.0}, "range_in_decades": 1.0}, "400 °C": {"prefactor_THz": 57.0, "log10_of_the_rate_per_second": {"r²SCAN": 6.5, "HSE06": 6.2, "DD-PBE0": 6.0, "HISS": 5.8, "HSE06, relaxed": 6.1}, "range_in_decades": 0.8}}}, {"hop": "the spare oxide ion moves on", "the_spare's_place_moves,_whichever_O_takes_it,_by_Å": 3.6, "saddles_on_the_way": 2, "film's_change": {"furthest_move": "O by 2.17 Å", "move_over_0.5_Å": "3 O, 2 Zn and 1 In", "bonds_broken": "1 In–O and 4 Zn–O", "bonds_made": "1 In–O and 2 Zn–O"}, "saddle": {"its_unstable_mode_moves_most": "O", "moving_O's_metals": "Zn at 1.78 Å (4 O), Zn at 1.82 Å (4 O)", "atoms_within_3.5_Å_of_the_moving_O_xyz": "O 0.00 0.00 0.00; Zn 1.65 0.66 0.13; Zn -0.92 -0.91 1.29; Zn -2.48 0.53 -0.70; O -1.39 2.07 -0.98; O -2.42 -1.28 -0.02; Ga -0.45 2.79 0.37; O 1.18 2.43 1.22; O 2.51 -1.35 -1.02; In 0.93 -1.60 -2.50; O 0.10 -2.35 2.18; O 1.31 0.51 -2.97; O -0.24 -2.99 -1.45", "imaginary_wavenumber_cm⁻¹": 95}, "end": {"it_is": "an oxide ion", "its_anions": [{"atom": "O", "its_metals_(and_how_many_O_each_has)": "Zn at 1.83 Å (3 O), Zn at 1.88 Å (4 O), In at 2.20 Å (6 O)", "Bader_charge_e": -1.25}]}, "end_over_the_start_eV": {"r²SCAN": 0.75, "HSE06": 0.81, "DD-PBE0": 0.82, "HISS": 0.84}, "barrier_eV": {"r²SCAN": 0.99, "HSE06": 1.08, "DD-PBE0": 1.11, "HISS": 1.17, "HSE06, relaxed": 1.09}, "barrier's_range_across_methods": {"eV": 0.18, "percent_of_their_mean": 16}, "zero-point_change_eV": 0.0, "rates": {"100 °C": {"prefactor_THz": 2.8, "log10_of_the_rate_per_second": {"r²SCAN": -0.9, "HSE06": -2.2, "DD-PBE0": -2.6, "HISS": -3.3, "HSE06, relaxed": -2.2}, "range_in_decades": 2.4}, "250 °C": {"prefactor_THz": 3.0, "log10_of_the_rate_per_second": {"r²SCAN": 2.9, "HSE06": 2.0, "DD-PBE0": 1.8, "HISS": 1.2, "HSE06, relaxed": 2.0}, "range_in_decades": 1.7}, "400 °C": {"prefactor_THz": 3.1, "log10_of_the_rate_per_second": {"r²SCAN": 5.1, "HSE06": 4.4, "DD-PBE0": 4.2, "HISS": 3.8, "HSE06, relaxed": 4.4}, "range_in_decades": 1.3}}, "notes": ["At the end, relaxing in HSE06 led to another structure, with a move of 0.8 Å, so that has no value."]}], "barriers_of_the_other_hops_that_were_found,_in_r²SCAN_at_the_lower_cutoff_eV": [1.07, 1.2, 1.41, 1.93, 2.43], "notes": ["While its hops were searched, it settled 0.68 eV under the first search's lowest form, in r²SCAN, and they start from there.", "r²SCAN's search also met a minimum 0.23 eV under the start, with the defect 2.0 Å away and 25 of the atoms moved by over 0.5 Å. That may be a gain of the film's own.", "In r²SCAN, another charge's lowest form lies under the top of every hop that was found, so it may sooner change its charge. Doing so in place may take more."]}, {"charge": "0", "start": {"it_is": "a peroxide ion", "bonds": ["O–O at 1.510 Å"], "its_anions": [{"atom": "O", "its_metals_(and_how_many_O_each_has)": "Zn at 1.92 Å (4 O), Zn at 1.95 Å (4 O), Zn at 2.24 Å (5 O)", "Bader_charge_e": -0.75}, {"atom": "O", "its_metals_(and_how_many_O_each_has)": "Zn at 1.98 Å (4 O), Zn at 2.10 Å (5 O)", "Bader_charge_e": -0.66}]}, "other_charges'_lowest_forms,_with_electrons_at_the_conduction_edge": {"−1": {"away_Å": 2.5, "over_this_start,_with_that_move_but_no_barrier_eV": {"r²SCAN": -1.63, "HSE06": -1.51, "DD-PBE0": -1.92, "HISS": -1.8, "HSE06, relaxed": -1.53}}, "−2": {"away_Å": 2.5, "over_this_start,_with_that_move_but_no_barrier_eV": {"r²SCAN": -2.51, "HSE06": -2.87, "DD-PBE0": -3.76, "HISS": -3.63, "HSE06, relaxed": -2.89}}}, "search": "36 relaxations at neighbouring places, 13 NEBs and 17 saddles, some of which may be the same", "hops": [{"hop": "the O–O bond passes to another pair of O", "saddles_on_the_way": 1, "film's_change": {"furthest_move": "O by 1.74 Å", "move_over_0.5_Å": "2 O", "bonds_broken": "2 Zn–O", "bonds_made": "3 Zn–O"}, "saddle": {"its_unstable_mode_moves_most": "O", "bonds": ["O–O at 1.948 Å", "O–O at 2.015 Å"], "its_anions": [{"atom": "O", "its_metals_(and_how_many_O_each_has)": "Zn at 1.93 Å (4 O), Zn at 2.13 Å (5 O), Zn at 2.17 Å (5 O)", "Bader_charge_e": -0.71}, {"atom": "O", "its_metals_(and_how_many_O_each_has)": "Zn at 1.91 Å (4 O), Zn at 2.02 Å (5 O), In at 2.10 Å (6 O)", "Bader_charge_e": -1.0}, {"atom": "O", "its_metals_(and_how_many_O_each_has)": "Zn at 1.94 Å (4 O), Zn at 2.05 Å (5 O), Zn at 2.05 Å (5 O)", "Bader_charge_e": -1.0}], "moving_O's_metals": "Zn at 1.93 Å (4 O), Zn at 2.13 Å (5 O), Zn at 2.17 Å (5 O)", "atoms_within_3.5_Å_of_the_moving_O_xyz": "O 0.00 0.00 0.00; Zn 1.09 -0.55 -1.49; O -0.33 1.66 -0.96; O -0.07 -1.91 0.64; Zn 1.07 -0.59 1.74; Zn -1.88 -0.96 0.46; O -2.54 0.89 0.45; Zn -1.42 2.45 0.41; O -0.23 -0.47 -2.88; O 2.39 0.88 -1.73; O 2.39 1.06 1.79; Zn 0.62 -3.11 -0.71; Zn -1.52 1.32 -2.57; O 2.36 -2.11 -1.13; O -0.08 2.84 1.91; Zn 3.19 1.29 0.03; O 0.20 -0.23 3.47", "imaginary_wavenumber_cm⁻¹": 268}, "end": {"it_is": "a peroxide ion", "bonds": ["O–O at 1.495 Å"], "its_anions": [{"atom": "O", "its_metals_(and_how_many_O_each_has)": "Zn at 1.95 Å (5 O), Zn at 2.08 Å (5 O), In at 2.11 Å (6 O)", "Bader_charge_e": -0.75}, {"atom": "O", "its_metals_(and_how_many_O_each_has)": "Zn at 1.98 Å (5 O), Zn at 2.38 Å (5 O)", "Bader_charge_e": -0.69}]}, "end_over_the_start_eV": {"r²SCAN": 0.44, "HSE06": 0.55, "DD-PBE0": 0.58, "HISS": 0.69, "HSE06, relaxed": 0.56}, "barrier_eV": {"r²SCAN": 1.06, "HSE06": 1.61, "DD-PBE0": 1.74, "HISS": 2.11, "HSE06, relaxed": 1.6}, "barrier's_range_across_methods": {"eV": 1.05, "percent_of_their_mean": 65}, "repeats": [{"method": "Exact exchange with RPA correlation in our DFT code, on r²SCAN's orbitals, with a screening cutoff of 200 eV and at the same k-point and structures. The program warns of so coarse a mesh, but in one InGaZnO₄ cell a 2×2×2 one moved a level and two barriers of vacancies or H by under 0.01 eV (about 1% of a barrier).", "barrier_eV": 1.21}], "zero-point_change_eV": -0.07, "rates": {"100 °C": {"prefactor_THz": 12.0, "log10_of_the_rate_per_second": {"r²SCAN": -1.2, "HSE06": -8.6, "DD-PBE0": -10.4, "HISS": -15.4, "HSE06, relaxed": -8.5}, "range_in_decades": 14.2}, "250 °C": {"prefactor_THz": 8.4, "log10_of_the_rate_per_second": {"r²SCAN": 2.7, "HSE06": -2.6, "DD-PBE0": -3.9, "HISS": -7.4, "HSE06, relaxed": -2.5}, "range_in_decades": 10.2}, "400 °C": {"prefactor_THz": 7.1, "log10_of_the_rate_per_second": {"r²SCAN": 4.9, "HSE06": 0.8, "DD-PBE0": -0.2, "HISS": -3.0, "HSE06, relaxed": 0.9}, "range_in_decades": 7.9}}}], "barriers_of_the_other_hops_that_were_found,_in_r²SCAN_at_the_lower_cutoff_eV": [1.25, 1.35, 1.45, 1.53, 1.63], "notes": ["In r²SCAN, HSE06, DD-PBE0, HISS and relaxed HSE06, another charge's lowest form lies under the top of every hop that was found, so it may sooner change its charge in a film that has free electrons. Doing so in place may take more."]}], "note_on_the_runs": "A run of rough relaxations has up to four, with the time of all and the steps of the longest.", "run_times": ["rough r²SCAN relaxations of a search, in our DFT code, 33 runs (155 atoms): 171 to 2,344 s each on 4 vCPUs (AMD EPYC, Intel Xeon).", "rough r²SCAN bands, with their saddles and descents, in our DFT code, 73 runs (155 atoms): 145 to 5,097 s each on 4 vCPUs (AMD EPYC, Intel Xeon).", "r²SCAN saddle search and single point, in our DFT code, 3 runs (155 atoms): 200 to 431 s each on 8 vCPUs (AMD EPYC, Intel Xeon).", "single points in HSE06, DD-PBE0, HISS, with the search for lower states, in our DFT code, 6 runs (155 atoms): 36 to 57 s each on one H100.", "HSE06 saddle search and single point, in our DFT code, 3 runs (155 atoms): 24 to 50 s each on one H100.", "r²SCAN relaxation and single point, in our DFT code, 3 runs (155 atoms): 371 to 435 s each on 8 vCPUs (Intel Xeon).", "HSE06 relaxation and single point, in our DFT code, 3 runs (155 atoms): 20 to 30 s each on one H100.", "the whole cell's rough r²SCAN force constants, by finite differences, in our DFT code, 5 runs (155 atoms): 149 to 232 s each on one H100.", "single point with r²SCAN, then the RPA, in our DFT code, 4 runs (155 atoms): 77 to 86 s each on one H100."]}